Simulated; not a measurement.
{"series": "Ordered monolayers: R = undec-10-enyl; bare Ta(110); 4.35 molecules per nm²", "what_changes": "the head", "about": "These values are gathered from the members' own records, and the series may have further members that aren't given here. A pair of members is compared in the methods that have both. The methods disagree on it if two put it in opposite orders, each by more than any stated margin, and it's otherwise too close to tell if one is within that margin. Signs are counted likewise. A percentage is null where the mean size is within the margin. Agreement between methods doesn't show that they're right.", "quantities": [{"quantity": "the energy of the equation, per molecule, in eV", "methods_and_checks": ["Plane-wave PAW DFT in VASP 6.6.1, at 0 K with no vibrations. rev-vdW-DF2 relaxed the structures, and r²SCAN+rVV10, optB88-vdW and BEEF-vdW are single points on those. These calculations missed our marks against measured monolayers, as their changes of work function are off by 69 to 87%, mostly too negative, and their energies are unchecked. A second, harder search of 55 random layers found a packing over 0.1 eV lower for 3 of them, by up to 0.3 eV (16%). It moved their changes of work function, which depend strongly on the packing, by about 0.14 eV (12%) on average, and by up to 1.6 eV."], "members": [{"member": "R–COOH → RCOO* + ½ H₂", "note": "A carboxylate has bent over, and binds through its carbon too, with two single C–O bonds. Its dipole is unlike the upright form's.", "rev-vdW-DF2": -4.12, "r²SCAN+rVV10": -4.53, "optB88-vdW": -4.48, "BEEF-vdW": -3.5}, {"member": "R–PO(OH)₂ → RPO₃H* + ½ H₂", "rev-vdW-DF2": -3.85, "r²SCAN+rVV10": -4.09, "optB88-vdW": -4.37, "BEEF-vdW": -3.39}, {"member": "R–SH → RS* + ½ H₂", "rev-vdW-DF2": -3.59, "r²SCAN+rVV10": -3.88, "optB88-vdW": -3.84, "BEEF-vdW": -3.23}], "agreement": {"margin": 0.1, "all methods": {"on_each_member's_sign": {"agree": 3, "disagree": 0}, "on_each_pair's_order": {"agree": 3, "disagree": 0}}, "r²SCAN+rVV10 against rev-vdW-DF2": {"on_each_member's_sign": {"agree": 3, "disagree": 0}, "on_each_pair's_order": {"agree": 3, "disagree": 0}, "mean_difference": -0.313, "mean_absolute_difference_as_percent_of_the_mean_size": 8.1, "mean_absolute_difference_in_changes_between_members_as_percent_of_their_mean_size": 32.1}, "optB88-vdW against rev-vdW-DF2": {"on_each_member's_sign": {"agree": 3, "disagree": 0}, "on_each_pair's_order": {"agree": 3, "disagree": 0}, "mean_difference": -0.377, "mean_absolute_difference_as_percent_of_the_mean_size": 9.8, "mean_absolute_difference_in_changes_between_members_as_percent_of_their_mean_size": 50.9}, "BEEF-vdW against rev-vdW-DF2": {"on_each_member's_sign": {"agree": 3, "disagree": 0}, "on_each_pair's_order": {"agree": 3, "disagree": 0}, "mean_difference": 0.48, "mean_absolute_difference_as_percent_of_the_mean_size": 12.5, "mean_absolute_difference_in_changes_between_members_as_percent_of_their_mean_size": 49.1}}}, {"quantity": "the change of work function, in eV", "methods_and_checks": ["Plane-wave PAW DFT in VASP 6.6.1, at 0 K with no vibrations. rev-vdW-DF2 relaxed the structures, and r²SCAN+rVV10, optB88-vdW and BEEF-vdW are single points on those. These calculations missed our marks against measured monolayers, as their changes of work function are off by 69 to 87%, mostly too negative, and their energies are unchecked. A second, harder search of 55 random layers found a packing over 0.1 eV lower for 3 of them, by up to 0.3 eV (16%). It moved their changes of work function, which depend strongly on the packing, by about 0.14 eV (12%) on average, and by up to 1.6 eV."], "members": [{"member": "R–COOH → RCOO* + ½ H₂", "note": "A carboxylate has bent over, and binds through its carbon too, with two single C–O bonds. Its dipole is unlike the upright form's.", "rev-vdW-DF2": -1.26, "r²SCAN+rVV10": -1.43, "optB88-vdW": -1.19, "BEEF-vdW": -1.17}, {"member": "R–PO(OH)₂ → RPO₃H* + ½ H₂", "rev-vdW-DF2": -2.22, "r²SCAN+rVV10": -2.41, "optB88-vdW": -2.19, "BEEF-vdW": -2.14}, {"member": "R–SH → RS* + ½ H₂", "rev-vdW-DF2": -2.08, "r²SCAN+rVV10": -2.24, "optB88-vdW": -2.04, "BEEF-vdW": -2.0}], "agreement": {"margin": 0.3, "all methods": {"on_each_member's_sign": {"agree": 3, "disagree": 0}, "on_each_pair's_order": {"agree": 2, "disagree": 0, "too_close_to_tell": 1}}, "r²SCAN+rVV10 against rev-vdW-DF2": {"on_each_member's_sign": {"agree": 3, "disagree": 0}, "on_each_pair's_order": {"agree": 2, "disagree": 0, "too_close_to_tell": 1}, "mean_difference": -0.173, "mean_absolute_difference_as_percent_of_the_mean_size": 9.4, "mean_absolute_difference_in_changes_between_members_as_percent_of_their_mean_size": 3.1}, "optB88-vdW against rev-vdW-DF2": {"on_each_member's_sign": {"agree": 3, "disagree": 0}, "on_each_pair's_order": {"agree": 2, "disagree": 0, "too_close_to_tell": 1}, "mean_difference": 0.0467, "mean_absolute_difference_as_percent_of_the_mean_size": 2.5, "mean_absolute_difference_in_changes_between_members_as_percent_of_their_mean_size": 4.2}, "BEEF-vdW against rev-vdW-DF2": {"on_each_member's_sign": {"agree": 3, "disagree": 0}, "on_each_pair's_order": {"agree": 2, "disagree": 0, "too_close_to_tell": 1}, "mean_difference": 0.0833, "mean_absolute_difference_as_percent_of_the_mean_size": 4.5, "mean_absolute_difference_in_changes_between_members_as_percent_of_their_mean_size": 1.0}}}]}